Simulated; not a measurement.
{"formula": "BaAu2Zn6", "space_group": "P4/mmm", "property": "Bader charges", "method": {"name": "r²SCAN, with Bader's analysis of the density", "program": "our DFT code", "known_error": "In our tests on over 100 crystals, our DFT code's and VASP's mean charges of an element differed by 0.01 e in the median, and by about 0.3 e at most, in perchlorates, where our DFT code's match a calculation with all the electrons."}, "notes": ["Sites are numbered by element in the order of the structure's list, and are given only where an element's atoms differ by 0.05 e or more.", "A Bader charge is not an oxidation state: in a salt it's usually smaller, and in an alloy it also counts how the atoms share the space.", "Our own script averages the atoms' charges, and gives any maximum of the density on a bond between two like atoms of a non-metal or metalloid to those atoms.", "Electrons between the atoms, as in an electride, count as an atom's unless the density has a maximum there.", "The values leave out spin–orbit coupling."], "structure": {"cell": {"a": 4.362, "c": 8.938}, "sites": [["Ba", "1a", 0, 0, 0], ["Au", "2h", 0.5, 0.5, 0.1624], ["Zn", "1b", 0, 0, 0.5], ["Zn", "1d", 0.5, 0.5, 0.5], ["Zn", "4i", 0, 0.5, 0.3265]], "relaxed_in": "r²SCAN", "starting_structure": "a guess, made by putting other elements into a known structure and scaling its cell"}, "values": {"mean_charges_e": {"Ba": 1.32, "Au": -0.94, "Zn": 0.09}, "charges_of_unlike_sites_e": {"Zn1": -0.16, "Zn2": 0.11, "Zn3": 0.15}, "mean_basin_volumes_Å3": {"Ba": 25.1, "Au": 26.1, "Zn": 15.5}}, "ground_state": {"method": "r²SCAN", "program": "our DFT code", "energy_above_hull_meV_per_atom": 103, "magnetic_order": "none"}, "run_times": {"this_property": ["Our DFT code, r²SCAN single point with Bader charges (9 atoms, 512 k-points): 29 s on 4 vCPUs (AMD EPYC)."]}}